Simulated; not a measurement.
{"formula": "CsAcMnSe3", "space_group": "Cmcm", "property": "magnetic ground state among collinear orders", "method": {"name": "r²SCAN+rVV10", "program": "dft", "known_error": "On insulators without a U in our tests, it told rightly whether a magnet has a net moment or is an antiferromagnet in 124 of 135, missed measured ordered moments by 0.4 μB on average, and gave an order to 9 of 22 that really have none."}, "notes": ["The moments are spins alone, and a site's is that within a sphere whose radius is about 0.4 of its atom's shortest bond.", "The values with spin–orbit coupling rest on a further run, with no atom moved and the spins started along c. All the others leave it out.", "Without a U, the gap in r²SCAN+rVV10 of a compound with moments on an open d shell can be several times too narrow."], "caution": "Some of these results are doubtful; see the notes after them.", "structure": {"cell": {"a": 4.476, "b": 15.474, "c": 11.976}, "sites": [["Cs", "4c", 0, 0.2606, 0.25], ["Mn", "4c", 0, 0.5409, 0.25], ["Ac", "4a", 0, 0, 0], ["Se", "4c", 0, 0.9491, 0.25], ["Se", "8f", 0, 0.3738, 0.573]], "relaxed_in": "r²SCAN+rVV10", "starting_structure": "a guess, made by putting other elements into another crystal's structure, and relaxing or resizing it with learned potentials"}, "values": {"magnetic_order": "antiferromagnetic", "kind_of_order_is_decided_in_this_method": true, "net_moment_μB_per_formula_unit": 0.0, "site_moments_μB": {"Mn": [4.2, -4.2]}, "with_spin_orbit": {"sizes_of_spin_moments_μB": {"Mn": 4.2}}, "without_it_on_the_same_k_points": {"sizes_of_spin_moments_μB": {"Mn": 4.2}}, "list_of_orders": [{"order": "the ground state's order (spins opposed in all of the Mn–Mn pairs at 4.49 Å, none at 6.12 Å and half at 8.06 Å)", "energy_meV_per_magnetic_atom": -34}, {"order": "spins opposed in all of the Mn–Mn pairs at 4.49 Å, half at 6.12 Å and half at 8.06 Å", "energy_meV_per_magnetic_atom": -32}, {"order": "spins opposed in all of the Mn–Mn pairs at 4.49 Å, all at 6.12 Å and half at 8.06 Å", "energy_meV_per_magnetic_atom": -30}, {"order": "spins opposed in none of the Mn–Mn pairs at 4.49 Å, all at 6.12 Å and none at 8.06 Å", "energy_meV_per_magnetic_atom": -13.3}, {"order": "parallel spins", "energy_meV_per_magnetic_atom": 0}]}, "ground_state": {"method": "r²SCAN+rVV10", "program": "dft", "energy_above_hull_meV_per_atom": 44}, "notes_on_the_results": {"notes": ["By their coarse meshes of k-points, the list's energies can be several meV off.", "Spins are opposed in all of the Mn–Mn pairs at 4.48 Å and in none at 6.12 Å. The spins form alternating (110) layers, 4.3 Å apart.", "This is the lowest state found from nine collinear starts. The list's distances and energies, per Mn, are from rougher runs with fewer k-points, on the structure relaxed from parallel spins. With the two compared states relaxed and with the full k-points, this state lies 34 meV per Mn below parallel spins. The list leaves out further states, from −12.6 up."]}}